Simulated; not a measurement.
{"property": "the binding of an adsorbed atom to a step, and its effect on the step's energy", "crystal": "TiN, in the rock salt structure", "terrace": "(100)", "step": "the step along [010]", "guest": "Cl", "series": ["Adsorbed atoms at the step along [010] on TiN(100), by the guest", "Cl adsorbed at steps, by the surface and its step"], "method": "Plane-wave PAW DFT in VASP 6.6.1, in r²SCAN+rVV10, PBEsol and RPBE, with the datasets N, Cl and Ti_pv (made for PBE), a cutoff of 500 eV and 0.3 eV of first-order Methfessel–Paxton smearing, from which the energies are extrapolated to none. In rVV10, b is 11.95. PBEsol relaxed the atoms, keeping their symmetry, until no force passed 0.013 eV/Å, with rough real-space projectors and 12 k-points in the whole zone. Each method's energy is a single point on that structure, stretched to the method's own bulk lattice, on 20 k-points in PBEsol and as dense a mesh in the others. The runs have no spin. There is no spin–orbit, zero-point or thermal term. No reconstruction was tried, though some real faces and edges have one. The slab is a (501) vicinal face of 100 atoms, about 5 layers thick with its lowest 48 atoms held, whose terraces are 10.5 Å wide. It has one guest in each 8.4 Å along the steps. All sites share that cell and k-mesh, and the single points have a dipole correction.", "definitions": "The guest was relaxed from 5 hollow, bridge and top sites in the terrace's middle, and from 13 at the step: the hollows beside its edge or its foot, which is the lower terrace's first bare row, and the edge's bridges and tops, with the bridges between edge and foot. Hollows include the threefold ones beside each N atom. Of those starts, 10 were stopped after at most 15 steps, while still moving and over 0.5 eV above the lowest at the same place. Starts that ended alike are listed once, and one that slid to a repeat of a terrace's site nearer to a step is left out, though it can lie lower. Up to three sites at each place, within 0.15 eV of its lowest, then had each method's single point. No vibrations were calculated, so some sites may be saddles. Sites under the surface, at kinks or in place of a host's atom weren't tried, and may lie lower. The binding is the lowest energy in the terrace's middle less the lowest at the step, so a positive one means that the guest gathers at steps. The ratio of occupancies is the Boltzmann factor of that alone, for dilute guests in equilibrium. The change in the step's energy is for moving one guest from the terraces to each 8.4 Å of step. Distances are PBEsol's, with the edge and the terrace's plane taken at the unrelaxed sites, and neighbours' coordinates are along the step, across it towards the lower terrace, and up from the terrace. A change in the work function is from the clean slab's, is converged only to about 0.04 eV, and is left out where a run's density hadn't settled enough for that.", "known_errors": "This method missed our check against 30 observations of whether a guest gathers at steps, which asked it to beat always guessing steps. The sign of r²SCAN+rVV10's binding was right in 27 of the 29 that it was run on, and PBEsol's and RPBE's in 28 of 30, exactly as many as by that guess. Every wrong sign was that of a binding within about 0.06 eV of zero, and r²SCAN+rVV10's for Fe in Pt compared unlike magnetic states. The test is weak: only two of the observed guests stay on terraces, several were seen as rows and not as single atoms, and it doesn't test the binding's size. Those counts are for our usual k-mesh. On a denser one, r²SCAN+rVV10's binding of S on Cu(100) goes from just under zero to 0.02 eV, which makes that sign wrong too. The cell's size is the largest numerical error that we found. In PBEsol tests of guests on Cu, Mo and Ru, terraces about 1.5 times as wide moved the binding by 0.01 to 0.12 eV, which is 5 to 40% of those over 0.1 eV. From five to seven layers, that of Cu in Mo ranged from 0.30 to 0.35 eV. From five to eight, that of In in Cu fell from 0.13 to 0.09 eV, though on a denser k-mesh only from 0.11 to 0.10. Denser meshes moved four guests' bindings by at most 0.02 eV (17%), but that of S on a thinner slab of Cu(100) from 0.03 to 0.06 eV. For 40 guests on Cu and Ag that we chose for their sensitivity to the mesh, one 1.4 times as dense each way as our usual one moved the bindings by a median of 0.03 eV and by at most 0.05 eV, and those over 0.1 eV by 4 to 30%. On Al, a mesh 1.7 times as dense each way as our usual one moved them by up to 0.05 eV, which took that of Ag from 0.25 to 0.20 eV (20%). Relaxing in each method moved those of In and O on Cu, which have no spin, by under 0.01 eV (5%). In r²SCAN+rVV10 it lowered that of Mo in Cu, whose moment differs between methods, by 0.03 eV (19%). Randomly moved starts found no lower site in four cases.", "binding_to_the_step_eV": {"r²SCAN+rVV10": 0.92, "PBEsol": 0.91, "RPBE": 0.74}, "agreement": "The methods agree on its sign, and their range is 21% of their mean.", "lowest_at_the_step": {"r²SCAN+rVV10": "site 3", "PBEsol": "site 3", "RPBE": "site 3"}, "check_of_the_k_mesh": "On the relaxations' mesh, which is about 1.5 times as coarse each way, PBEsol's binding changes by -8 meV (1%), and its energies relative to the terrace by up to 8 meV. The values' own mesh usually errs by much less.", "log10_of_the_ratio_of_the_best_step_site's_occupancy_to_the_best_terrace_site's": {"25 °C": {"r²SCAN+rVV10": 15.5, "PBEsol": 15.5, "RPBE": 12.5}, "200 °C": {"r²SCAN+rVV10": 9.8, "PBEsol": 9.7, "RPBE": 7.9}, "400 °C": {"r²SCAN+rVV10": 6.9, "PBEsol": 6.8, "RPBE": 5.5}}, "change_in_the_step's_energy_at_this_coverage_meV_per_ang": {"r²SCAN+rVV10": -109, "PBEsol": -109, "RPBE": -86}, "clean_step_energy_from_thicker_slabs_meV_per_ang": {"r²SCAN+rVV10": 243, "PBEsol": 236, "RPBE": 182}, "sites": [{"site": 1, "place": "on the terrace", "nearest_atoms": "1 Ti of the terrace at 2.36 Å", "above_the_terrace's_plane_ang": 2.45, "energy_relative_to_the_lowest_on_the_terrace_eV": {"r²SCAN+rVV10": 0.0, "PBEsol": 0.0, "RPBE": 0.0}, "change_in_the_work_function_eV": {"PBEsol": 0.91}, "neighbours_from_the_guest_ang": ["Ti 0.00 0.02 -2.36", "N 0.00 -2.05 -2.44", "N 0.00 2.09 -2.45", "N -2.12 0.02 -2.44", "N 2.12 0.02 -2.44"]}, {"site": 2, "place": "on the terrace", "nearest_atoms": "1 Ti of the terrace at 2.36 Å", "above_the_terrace's_plane_ang": 2.42, "energy_relative_to_the_lowest_on_the_terrace_eV": {"r²SCAN+rVV10": 0.08, "PBEsol": 0.05, "RPBE": 0.05}, "change_in_the_work_function_eV": {"PBEsol": 1.11}}, {"site": 3, "place": "at the step", "nearest_atoms": "1 Ti of the edge at 2.44 Å and 1 Ti of the foot at 2.53 Å", "beyond_the_edge_ang": 2.21, "above_the_edge_ang": 0.45, "energy_relative_to_the_lowest_on_the_terrace_eV": {"r²SCAN+rVV10": -0.92, "PBEsol": -0.91, "RPBE": -0.74}, "change_in_the_work_function_eV": {"PBEsol": 0.57}, "neighbours_from_the_guest_ang": ["Ti 0.00 -2.38 -0.51", "Ti 0.00 -0.02 -2.53", "N 0.00 2.02 -2.53", "N 2.15 -2.41 -0.40", "N -2.15 -2.41 -0.40", "N 0.00 -2.18 -2.47"]}], "clean_slab_in_PBEsol": {"work_function_eV": 2.97}, "bulk_lattices_ang": {"r²SCAN+rVV10": {"a": 4.235}, "PBEsol": {"a": 4.211}, "RPBE": {"a": 4.28}}, "run_times": ["r²SCAN+rVV10 fit of a bulk lattice, in VASP (2 atoms): 189 s on 16 vCPUs (AMD EPYC).", "PBEsol fit of a bulk lattice, in VASP (2 atoms): 48 s on 16 vCPUs (AMD EPYC).", "RPBE fit of a bulk lattice, in VASP (2 atoms): 60 s on 16 vCPUs (AMD EPYC).", "PBEsol relaxation of a slab, in VASP, 9 runs (50 to 101 atoms): 1,360 to 6,431 s each on 32 vCPUs (AMD EPYC, Intel Xeon).", "PBEsol relaxation of a slab, in VASP, which ended unfinished, 19 runs (101 atoms): 2,534 to 7,663 s each on 32 vCPUs (AMD EPYC, Intel Xeon).", "PBEsol single point of a slab, in VASP, 4 runs (100 to 101 atoms): 1,415 to 2,440 s each on 32 vCPUs (AMD EPYC, Intel Xeon).", "r²SCAN+rVV10 single point of a slab, in VASP, 3 runs (101 atoms): 2,134 to 4,450 s each on 32 vCPUs (AMD EPYC, Intel Xeon).", "RPBE single point of a slab, in VASP, 3 runs (101 atoms): 1,496 to 2,622 s each on 32 vCPUs (AMD EPYC, Intel Xeon)."]}